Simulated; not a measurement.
{"material": "Pmn2₁ Ag₃AsS₄(010) on P-3m1 SnSe₂(0001)", "family": "junctions of semiconductors and insulators", "design": {"substrate": "SnSe2", "film": "Ag3AsS4", "fit": 1}, "method": "One abrupt interface between two stoichiometric slabs in vacuum, at 0 K, with the film strained to the substrate. Indices are on the axes of each space group's standard setting. Each crystal was relaxed beforehand in r²SCAN+rVV10 in VASP. The learned potential PET-MAD ranked its faces and endings, and with D3 chose the arrangement, and but for magnetic metals and some other magnets set the film's thinning and inner displacements and each slab's far face, which DFT holds as they are. r²SCAN+rVV10 in our DFT code (PAW, 480 eV, dipole correction) relaxed up to 6 Å on each side of the interface, and the same atoms of each slab alone, for up to three pairs of endings. The values are those of the pair with the highest work of separation less the cost of its two cuts, which is the potential's less what the bare slabs gain in DFT. Band edges are those of the unstrained bulk crystals in HSE06, plus any spin–orbit shift from r²SCAN in VASP, lined up by the atoms' potentials in each slab's middle, and followed to the interface along any field there.", "check_against_measurements": {"summary": "The valence offsets were compared with published measurements on 103 pairs, whatever face was measured, and the conduction offsets on 40, many of them derived from measured gaps. They were 0.91 and 0.93 eV off (root mean square). Half of the valence offsets were within 0.38 eV, but 19 missed by over 1 eV, and the worst by 3.9 eV. Sorted afterwards, those with a face that is said to be made neutral by a partly filled plane, or with a warning of a field, did no better than predicting no change, and those with a gap of over 6 eV were about 1.2 eV off. The work and the dipole are unchecked. About a fifth of the library was added after this comparison: most of its magnets, ordered alloys and semimetals, every crystal of over 24 atoms, and those with Pr, Nd or a noble gas.", "properties": {"valence offset": {"bar": "missed, with a mean error in a change of 0.92 eV, against a bar of 0.35 and 1.76 for predicting no change", "least_change_taken_as_resolved": "0.95 eV"}, "conduction offset": {"bar": "missed, with a mean error in a change of 0.70 eV, against a bar of 0.35 and 1.42 for predicting no change", "least_change_taken_as_resolved": "0.95 eV"}}}, "warnings": ["Nothing tests how far the two crystals would react in time, or whether this interface could be grown. Other faces, endings or oxygen contents can give very different values."], "substrate": {"formula": "SnSe2", "space_group": "P-3m1", "lattice_lengths_A": [3.835, 3.835, 6.22], "face": "(0001)", "cells_in_the_ending": 1, "outer_planes_before_relaxing": "Se, Sn at 1.6 Å", "on_the_relaxed_bare_face": "each element's outermost atom lies at a depth of 0.0 Å for Se and 1.6 Å for Sn", "hse06_gap_eV": 1.27, "r2scan_rvv10_gap_without_spin_orbit_coupling_eV": 0.89, "spin_orbit_coupling_included": true, "bare_ionisation_energy_eV": 6.45, "bare_electron_affinity_eV": 5.19}, "film": {"formula": "Ag3AsS4", "space_group": "Pmn2_1", "lattice_lengths_A": [7.725, 6.966, 6.558], "face": "(010)", "cells_in_the_ending": 1, "outer_planes_before_relaxing": "S₂, Ag₂ at 0.3 Å, AgAsS at 1.2 Å, S at 1.7 Å", "on_the_relaxed_bare_face": "each element's outermost atom lies at a depth of 0.0 Å for S, 0.9 Å for Ag and 1.1 Å for As", "note": "The lattice lengths are the unstrained crystal's, and the bare levels the strained film's.", "hse06_gap_eV": 1.59, "r2scan_rvv10_gap_without_spin_orbit_coupling_eV": 0.87, "spin_orbit_coupling_included": true, "bare_ionisation_energy_eV": 6.24, "bare_electron_affinity_eV": 4.65}, "fit": "1 cell of Ag₃AsS₄(010) on 4 of SnSe₂(0001), with [001] along [1-100], in 50.9 Å² and 112 atoms; the film is strained by +1.3% and −0.7% in the plane and −0.1% along its normal", "values": {"valence_offset_eV": 0.61, "conduction_offset_eV": 0.93, "work_of_separation_J_per_m2": 0.29, "shortest_distance_across_A": 2.91, "interface_dipole_eV": 0.4, "alignment": "staggered (type II), with the lower conduction edge in SnSe₂ and the higher valence edge in Ag₃AsS₄"}, "standard_errors": {}, "definitions": {"valence_offset_eV": "The film's valence edge less the substrate's.", "conduction_offset_eV": "The film's conduction edge less the substrate's.", "work_of_separation_J_per_m2": "The energy to part the interface into two relaxed slabs, with the film still strained.", "shortest_distance_across_A": "The shortest distance between an atom of the substrate and one of the film.", "interface_dipole_eV": "How far joining raises the film's levels against the substrate's, from where a common vacuum level puts them."}, "search": ["the learned potential PET-MAD, with D3's dispersion, relaxed 32 placings, and has a work of separation of 0.31 J/m² for this one", "SnSe₂ ends, before relaxing and in one cell of its face, in Se, Sn at 1.6 Å", "Ag₃AsS₄ ends, before relaxing and in one cell of its face, in S₂, Ag₂ at 0.3 Å, AgAsS at 1.2 Å, S at 1.7 Å"], "other_endings": [], "bonding": "shortest distance across 2.91 Å (Ag–Se, the film's atom first); contacts within 1.17 times their covalent radii and 0.7 Å of both atoms' shortest: Ag–Se 3.9 per nm² at 2.91–2.92 Å", "structure": {"cell_A": [[0.0, 6.642, 0.0], [-7.669, 0.0, 0.0], [0.0, 0.0, 64.0]], "symbols": "Se Sn Se Se Sn Se Se Sn Se Se Sn Se Se Sn Se Se Sn Se Se Sn Se Se Sn Se Se Sn Se Se Sn Se Se Sn Se Se Sn Se Se Sn Se Se Sn Se Se Sn Se Se Sn Se S S Ag Ag As S Ag S S Ag S As Ag Ag S S S S Ag Ag As S Ag S S Ag S As Ag Ag S S S S Ag Ag As S Ag S S Ag S As Ag Ag S S S S Ag Ag As S Ag S S Ag S As Ag Ag S S", "substrate_atoms": 48, "positions_from_the_learned_potential_A": [[-1.91, 1.11, 6.94], [-3.83, 0.0, 8.51], [-3.83, 2.22, 10.08], [-1.92, 1.11, 13.12], [-3.83, 0.0, 14.69], [-3.83, 2.21, 16.27], [-1.92, 1.11, 19.34], [-3.83, 0.0, 20.91], [-3.83, 2.21, 22.49], [-1.91, 1.1, 25.5], [-3.84, 0.04, 27.06], [-3.84, 2.24, 28.6], [-3.83, 4.43, 6.94], [-5.74, 3.32, 8.51], [-5.75, 5.54, 10.08], [-3.83, 4.43, 13.12], [-5.75, 3.32, 14.69], [-5.75, 5.53, 16.27], [-3.83, 4.43, 19.34], [-5.75, 3.32, 20.91], [-5.75, 5.53, 22.49], [-3.84, 4.47, 25.53], [-5.76, 3.32, 27.06], [-5.77, 5.56, 28.69], [-5.74, 1.11, 6.94], [-7.66, 0.0, 8.51], [-7.66, 2.22, 10.08], [-5.75, 1.11, 13.12], [0.0, 0.0, 14.69], [0.0, 2.21, 16.27], [-5.75, 1.11, 19.34], [0.0, 0.0, 20.91], [0.0, 2.21, 22.49], [-5.78, 1.1, 25.5], [-0.01, 0.03, 27.1], [-0.01, 2.25, 28.65], [-7.66, 4.43, 6.94], [-1.91, 3.32, 8.51], [-1.91, 5.54, 10.08], [0.0, 4.43, 13.12], [-1.92, 3.32, 14.69], [-1.92, 5.53, 16.27], [0.0, 4.43, 19.34], [-1.92, 3.32, 20.91], [-1.92, 5.53, 22.49], [-0.01, 4.46, 25.53], [-1.92, 3.32, 27.06], [-1.93, 5.57, 28.69], [-1.77, 5.93, 57.06], [-5.92, 5.93, 57.06], [-2.07, 1.51, 56.1], [-5.62, 1.51, 56.1], [-0.01, 5.25, 55.94], [-0.01, 3.06, 56.01], [-3.85, 5.62, 55.61], [-3.85, 2.95, 55.15], [-0.0, 6.14, 53.91], [-0.02, 2.12, 53.63], [-3.85, 6.42, 53.19], [-3.85, 1.97, 53.18], [-1.74, 5.14, 52.41], [-5.95, 5.11, 52.4], [-2.07, 2.66, 52.11], [-5.62, 2.66, 52.11], [-1.79, 5.98, 49.98], [-5.91, 5.99, 49.98], [-2.12, 1.8, 49.69], [-5.56, 1.82, 49.68], [-0.01, 5.29, 48.88], [-0.02, 3.1, 48.89], [-3.85, 5.5, 48.6], [-3.83, 2.91, 48.24], [-7.67, 6.22, 46.89], [-0.01, 2.19, 46.54], [-3.86, 6.42, 46.25], [-3.85, 1.96, 46.25], [-1.74, 5.14, 45.45], [-5.95, 5.11, 45.44], [-2.07, 2.66, 45.15], [-5.62, 2.66, 45.15], [-1.79, 5.98, 43.02], [-5.91, 5.99, 43.02], [-2.12, 1.8, 42.73], [-5.56, 1.82, 42.72], [-0.01, 5.29, 41.92], [-0.02, 3.1, 41.93], [-3.85, 5.5, 41.64], [-3.83, 2.91, 41.28], [-7.67, 6.22, 39.94], [-0.01, 2.19, 39.58], [-3.86, 6.42, 39.29], [-3.85, 1.96, 39.29], [-1.74, 5.14, 38.49], [-5.95, 5.11, 38.48], [-2.07, 2.66, 38.19], [-5.62, 2.66, 38.19], [-1.79, 5.98, 36.07], [-5.91, 5.99, 36.07], [-2.17, 1.77, 35.75], [-5.55, 1.78, 35.74], [-0.01, 5.27, 34.95], [-0.02, 3.09, 35.11], [-3.85, 5.57, 34.65], [-3.85, 2.98, 34.4], [-0.02, 6.14, 32.93], [-0.01, 2.08, 32.79], [-3.85, 6.51, 32.34], [-3.85, 2.08, 32.38], [-1.87, 5.17, 31.47], [-5.82, 5.17, 31.48], [-2.02, 2.69, 31.36], [-5.68, 2.69, 31.36]], "relaxed_positions_A": [[-1.91, 1.11, 6.94], [-3.83, 0.0, 8.51], [-3.83, 2.22, 10.08], [-1.92, 1.11, 13.12], [-3.83, 0.0, 14.69], [-3.83, 2.21, 16.27], [-1.92, 1.11, 19.34], [-3.83, 0.0, 20.91], [-3.83, 2.21, 22.49], [-1.91, 1.1, 25.51], [-3.85, 0.04, 27.08], [-3.85, 2.23, 28.63], [-3.83, 4.43, 6.94], [-5.74, 3.32, 8.51], [-5.75, 5.54, 10.08], [-3.83, 4.43, 13.12], [-5.75, 3.32, 14.69], [-5.75, 5.53, 16.27], [-3.83, 4.43, 19.34], [-5.75, 3.32, 20.91], [-5.75, 5.53, 22.49], [-3.84, 4.46, 25.54], [-5.77, 3.33, 27.1], [-5.77, 5.58, 28.71], [-5.74, 1.11, 6.94], [-7.66, 0.0, 8.51], [-7.66, 2.22, 10.08], [-5.75, 1.11, 13.12], [0.0, 0.0, 14.69], [0.0, 2.21, 16.27], [-5.75, 1.11, 19.34], [0.0, 0.0, 20.91], [0.0, 2.21, 22.49], [-5.78, 1.1, 25.51], [-0.01, 0.03, 27.11], [-0.01, 2.25, 28.68], [-7.66, 4.43, 6.94], [-1.91, 3.32, 8.51], [-1.91, 5.54, 10.08], [0.0, 4.43, 13.12], [-1.92, 3.32, 14.69], [-1.92, 5.53, 16.27], [0.0, 4.43, 19.34], [-1.92, 3.32, 20.91], [-1.92, 5.53, 22.49], [-0.01, 4.45, 25.54], [-1.92, 3.33, 27.1], [-1.92, 5.58, 28.71], [-1.77, 5.96, 57.05], [-5.93, 5.96, 57.05], [-2.08, 1.54, 56.09], [-5.62, 1.54, 56.09], [-0.01, 5.28, 55.93], [-0.01, 3.09, 56.0], [-3.85, 5.65, 55.59], [-3.85, 2.98, 55.14], [-0.0, 6.17, 53.9], [-0.02, 2.15, 53.62], [-3.85, 6.45, 53.18], [-3.85, 2.0, 53.17], [-1.74, 5.17, 52.4], [-5.96, 5.14, 52.39], [-2.08, 2.69, 52.1], [-5.62, 2.69, 52.1], [-1.79, 6.01, 49.97], [-5.92, 6.02, 49.97], [-2.12, 1.83, 49.68], [-5.57, 1.85, 49.67], [-0.02, 5.32, 48.87], [-0.02, 3.13, 48.88], [-3.85, 5.52, 48.59], [-3.83, 2.93, 48.23], [-7.67, 6.25, 46.88], [-0.01, 2.21, 46.53], [-3.86, 6.45, 46.24], [-3.85, 1.99, 46.24], [-1.74, 5.17, 45.44], [-5.96, 5.14, 45.43], [-2.08, 2.69, 45.14], [-5.62, 2.69, 45.14], [-1.79, 6.01, 43.01], [-5.92, 6.02, 43.01], [-2.12, 1.83, 42.72], [-5.57, 1.85, 42.71], [-0.02, 5.32, 41.91], [-0.02, 3.13, 41.92], [-3.85, 5.52, 41.63], [-3.83, 2.93, 41.27], [-7.67, 6.25, 39.92], [-0.01, 2.21, 39.57], [-3.86, 6.45, 39.28], [-3.85, 1.99, 39.28], [-1.74, 5.17, 38.48], [-5.96, 5.14, 38.47], [-2.08, 2.69, 38.18], [-5.62, 2.69, 38.18], [-1.79, 6.01, 36.05], [-5.92, 6.02, 36.05], [-2.13, 1.81, 35.76], [-5.57, 1.81, 35.75], [-0.02, 5.31, 34.95], [-0.02, 3.14, 35.08], [-3.85, 5.53, 34.68], [-3.85, 2.96, 34.39], [-0.02, 6.19, 32.92], [-0.01, 2.11, 32.79], [-3.85, 6.5, 32.35], [-3.85, 2.07, 32.38], [-1.88, 5.11, 31.57], [-5.82, 5.11, 31.59], [-2.02, 2.66, 31.34], [-5.68, 2.66, 31.34]], "largest_force_eV_per_A": 0.011}, "run_times": ["structure search with the learned potential PET-MAD and D3 (112 atoms): 149 s on 16 vCPUs (AMD EPYC).", "r²SCAN+rVV10 potentials and edges of a bulk crystal in our DFT code, 2 runs (3 to 16 atoms): 5 to 13 s each on 16 vCPUs (AMD EPYC, Intel Xeon).", "HSE06 band edges of a bulk crystal in our DFT code, 2 runs (3 to 16 atoms): 6 to 12 s each on 16 vCPUs (AMD EPYC, Intel Xeon).", "r²SCAN+rVV10 relaxation of a slab in our DFT code, 3 runs (48 to 112 atoms): 35 to 566 s each on 16 vCPUs (AMD EPYC, Intel Xeon).", "r²SCAN+rVV10 single point of a slab in our DFT code, 3 runs (48 to 112 atoms): 40 to 366 s each on 16 vCPUs (AMD EPYC, Intel Xeon)."]}